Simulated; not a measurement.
{"series": "Adsorption of the β-diketones on TiN(111), with a full layer of NH in the places of the next N", "what_changes": "the end groups", "about": "These values are gathered from the members' own records, and the series may have further members that aren't given here. A pair of members is compared in the methods that have both. The methods disagree on it if two put it in opposite orders, each by more than any stated margin, and it's otherwise too close to tell if one is within that margin. Signs are counted likewise. A percentage is null where the mean size is within the margin. Agreement between methods doesn't show that they're right.", "quantities": [{"quantity": "adsorption energy, in eV", "methods_and_checks": ["Plane-wave PAW DFT, with one adsorbate in a periodic slab's cell. A learned potential proposed the poses, r²SCAN+rVV10 relaxed the best, and the other functionals took its lowest structure, which they relaxed again on metals and left as it was elsewhere, so another form may be lower in them. Each value is for the lowest structure found in which the adsorbate stays whole, counted from the clean slab and the free adsorbate, and is negative for binding. A member that reacted in every start, or in effect in its lowest structure, is missing. Reactions weren't searched for and no barrier was calculated, so a member with no remark on a lower product may be only metastable too. Members can also differ in their cell, as each one's coverage shows, and unlike surfaces in their slab's thickness and in how fully they're ended."], "members": [{"member": "Hacac", "note": "1.1 per nm²; no bond to the surface; its class is unchecked against measurements", "r²SCAN+rVV10": -0.63, "rev-vdW-DF2": -0.53, "vdW-DF2": -0.54}, {"member": "Htfac", "note": "1.1 per nm²; no bond to the surface; its class is unchecked against measurements", "r²SCAN+rVV10": -0.71, "rev-vdW-DF2": -0.62, "vdW-DF2": -0.67}, {"member": "Hhfac", "note": "1.1 per nm²; O bonded to the surface's Ti at 1.91 Å, hydrogen-bonded, with 3 Ti–N bonds of the slab opened; its class is unchecked against measurements", "r²SCAN+rVV10": -1.05, "rev-vdW-DF2": -0.58, "vdW-DF2": -1.23}, {"member": "Hthd", "note": "0.7 per nm²; hydrogen-bonded; its class is unchecked against measurements", "r²SCAN+rVV10": -0.83, "rev-vdW-DF2": -0.71, "vdW-DF2": -0.73}], "agreement": {"margin": 0.05, "all methods": {"on_each_member's_sign": {"agree": 4, "disagree": 0}, "on_each_pair's_order": {"agree": 3, "disagree": 1, "too_close_to_tell": 2}}, "rev-vdW-DF2 against r²SCAN+rVV10": {"on_each_member's_sign": {"agree": 4, "disagree": 0}, "on_each_pair's_order": {"agree": 3, "disagree": 1, "too_close_to_tell": 2}, "mean_difference": 0.195, "mean_absolute_difference_as_percent_of_the_mean_size": 24.2, "mean_absolute_difference_in_changes_between_members_as_percent_of_their_mean_size": 84.1}, "vdW-DF2 against r²SCAN+rVV10": {"on_each_member's_sign": {"agree": 4, "disagree": 0}, "on_each_pair's_order": {"agree": 6, "disagree": 0}, "mean_difference": 0.0125, "mean_absolute_difference_as_percent_of_the_mean_size": 12.7, "mean_absolute_difference_in_changes_between_members_as_percent_of_their_mean_size": 64.5}}}]}